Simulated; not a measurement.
{"series": "Adsorption of H2O on hydroxylated Al₂O₃", "what_changes": "its form and face", "about": "These values are gathered from the members' own records, and the series may have further members that aren't given here. A pair of members is compared in the methods that have both. The methods disagree on it if two put it in opposite orders, each by more than any stated margin, and it's otherwise too close to tell if one is within that margin. Signs are counted likewise. A percentage is null where the mean size is within the margin. Agreement between methods doesn't show that they're right.", "quantities": [{"quantity": "adsorption energy, in eV", "methods_and_checks": ["Plane-wave PAW DFT, with one adsorbate in a periodic slab's cell. A learned potential proposed the poses, r²SCAN+rVV10 relaxed the best, and the other functionals took its lowest structure, which they relaxed again on metals and left as it was elsewhere, so another form may be lower in them. Each value is for the lowest structure found in which the adsorbate stays whole, counted from the clean slab and the free adsorbate, and is negative for binding. A member that reacted in every start, or in effect in its lowest structure, is missing. Reactions weren't searched for and no barrier was calculated, so a member with no remark on a lower product may be only metastable too. Members can also differ in their cell, as each one's coverage shows, and unlike surfaces in their slab's thickness and in how fully they're ended."], "members": [{"member": "hydroxylated α-Al₂O₃(0001), with 15.3 bridging OH per nm²", "note": "0.7 per nm²; hydrogen-bonded; its class is unchecked against measurements", "r²SCAN+rVV10": -0.7, "rev-vdW-DF2": -0.66, "RPBE-D3": -0.6, "HSE06-D3": -0.68, "ωB97M-V": -0.62}, {"member": "hydroxylated α-Al₂O₃(1-102), with 4.1 terminal OH and 4.1 bridging OH per nm²", "note": "0.8 per nm²; O bonded to the surface's Al at 1.88 Å, hydrogen-bonded; counted from a metastable form of the clean slab; its class is unchecked against measurements", "r²SCAN+rVV10": -2.06, "rev-vdW-DF2": -1.83, "RPBE-D3": -1.69, "HSE06-D3": -1.98, "ωB97M-V": -2.01}, {"member": "amorphous Al₂O₃ with 7.2 OH per nm²", "note": "0.9 per nm²; O bonded to the surface's Al at 2.18 Å, hydrogen-bonded, reaching below the outermost atoms; counted from a metastable form of the clean slab; its class is unchecked against measurements", "r²SCAN+rVV10": -0.96, "rev-vdW-DF2": -0.81, "RPBE-D3": -0.72, "HSE06-D3": -0.82, "ωB97M-V": -0.94}], "agreement": {"margin": 0.05, "all methods": {"on_each_member's_sign": {"agree": 3, "disagree": 0}, "on_each_pair's_order": {"agree": 3, "disagree": 0}}, "rev-vdW-DF2 against r²SCAN+rVV10": {"on_each_member's_sign": {"agree": 3, "disagree": 0}, "on_each_pair's_order": {"agree": 3, "disagree": 0}, "mean_difference": 0.14, "mean_absolute_difference_as_percent_of_the_mean_size": 11.3, "mean_absolute_difference_in_changes_between_members_as_percent_of_their_mean_size": 14.0}, "RPBE-D3 against r²SCAN+rVV10": {"on_each_member's_sign": {"agree": 3, "disagree": 0}, "on_each_pair's_order": {"agree": 3, "disagree": 0}, "mean_difference": 0.237, "mean_absolute_difference_as_percent_of_the_mean_size": 19.1, "mean_absolute_difference_in_changes_between_members_as_percent_of_their_mean_size": 19.9}, "HSE06-D3 against r²SCAN+rVV10": {"on_each_member's_sign": {"agree": 3, "disagree": 0}, "on_each_pair's_order": {"agree": 3, "disagree": 0}, "mean_difference": 0.08, "mean_absolute_difference_as_percent_of_the_mean_size": 6.5, "mean_absolute_difference_in_changes_between_members_as_percent_of_their_mean_size": 8.8}, "ωB97M-V against r²SCAN+rVV10": {"on_each_member's_sign": {"agree": 3, "disagree": 0}, "on_each_pair's_order": {"agree": 3, "disagree": 0}, "mean_difference": 0.05, "mean_absolute_difference_as_percent_of_the_mean_size": 4.0, "mean_absolute_difference_in_changes_between_members_as_percent_of_their_mean_size": 4.4}}}]}